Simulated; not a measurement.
{"subject": "A substitution in water: the Al–F bond of [OH2]->[Al+:1](<-[OH2])(<-[OH2])(<-[OH2])([F])[F:2], attacked in water by F⁻, with 3 further water molecules", "context": "The etchant is met in ammonium fluoride and buffered HF. Clusters and etchants are crossed systematically, so this needn't be a workable etch, and one step's rate isn't a film's etch rate.", "cluster_smiles": "[OH2]->[Al+:1](<-[OH2])(<-[OH2])(<-[OH2])([F])[F:2]", "etchant_smiles": "[F-:3]", "numbered_atoms": "1 is the centre, 2 leaves it, and 3 or an atom like it attacks. Protons on N, O, S and halogens are free to move, so the names are of the starting forms.", "total_charge": 0, "method": {"search": "A learned potential (OrbMol-v2), with a correction for the solvent that we fitted to DFT, searched at random for the complexes, intermediates and saddles, with protons passing directly or by way of the other molecules. It kept only paths on which the named etchant breaks the named bond, though a water may bind the centre too, and which leave the cluster's other bonds whole. So an attack by another of the molecules, on another bond or on a capping group may be faster. Most of that search ran on a quicker network that we taught to copy the potential, which then refined the lowest. A second search tried more of the waters on each metal, and other ways of sharing them and their protons, at the minima and saddles of the likelier paths, and a third did so again at those that then seemed to decide the barrier. DFT converged those that seemed clearly lower, and ωB97M-V chose among them. B3LYP-D4 binds each of a metal's ligands about 10 kJ/mol more weakly than ωB97M-V. That, and its liking for H₃O⁺, were then allowed for in choosing those forms, the paths and the side wells. All structures are closed shells, so no path by way of radicals, or of the solid's own electrons and holes, was searched.", "structures_and_vibrations": "B3LYP-D4 in PySCF, in a C-PCM continuum of water with SMD's radii (but at least 2 Å for metals), then converged the lowest candidates, followed each saddle downhill to both its ends by relaxations in short steps, and gave the vibrations, by differences of its forces. Its basis is def2-SVP on H to F, and def2-TZVP on heavier atoms without the main groups' f functions, with diffuse functions on N, chalcogens and halogens. Every structure, vibration and energy here is from DFT or beyond. ", "energies": "Final energies are single points by PySCF, in the def2-TZVPD basis with density fitting, in SMD's continuum of water at 25 °C, with SMD18's radii for Br and I and at least 2 Å for each metal. Elements past Kr have def2's scalar-relativistic core potentials, and there is no other relativity, no spin–orbit coupling and no counterpoise correction. The second continuum is C-PCM, with 1.2 times the van der Waals radii (1.32 Å for H, and at least 2.4 Å for metals) and no surface tensions. The values in a vacuum are on the same structures. There most ions with two or more negative charges don't bind their last electrons, which only the basis holds in. CCSD(T) is a composite estimate of its basis limit in a vacuum, with ωB97M-V's solvation energy added: Hartree–Fock in quadruple zeta, MP2's correlation extrapolated from triple and quadruple zeta (both by PySCF), and Psi4's DLPNO-CCSD(T) less its local MP2 in triple zeta, with its normal cut-offs, but for a tight one on pairs and looser ones on triples. The bases are jun-cc-pV(n+d)Z for H, B to F and Al to Cl, cc-pwCVnZ for the d block, and aug-cc-pwCVnZ less its highest diffuse shell for the heavier p block, with core potentials from Cu on. The d block's outer cores and the heavier p block's d shells are correlated, and other cores are frozen. On 14 small reactions of ours, the local approximation was 0.014 eV (0.6% of their mean size) from canonical CCSD(T) on average, and at most 0.04 eV (3%), and bound every complex a little too weakly.", "charges_and_bond_orders": "Charges, Wiberg's bond orders (both in intrinsic atomic orbitals) and frontier levels are ωB97M-V's in SMD. Atoms are numbered by their lines in that point's own structure, and angles are in degrees.", "free_energies": "A free energy adds to each method's energy the zero-point and thermal terms of a rigid rotor and harmonic oscillator, with Grimme's free-rotor entropy for soft modes, at 1 mol/L. Each state is the lowest arrangement that was found for it, with no symmetry number or entropy of conformers, so values are for one bond. Changes of conformer and of hydrogen bonds, the moves of protons away from an intermediate's centre or within the reactants' and products' complexes, and a metal's uptake of water are all taken to be fast.", "barriers_and_rates": "The barrier is the largest rise in free energy along the path, from the separate reactants, their complex, or any intermediate that is reached before that rise's top. B3LYP-D4, with estimated thermal terms, judges which minima off the path are so reached. But where such a minimum seemed deep enough to raise the barrier, and its way in lay within about 30 kJ/mol of that top, ωB97M-V at 25 °C settles it for all methods. Every method's barrier is along the path that is lowest by ωB97M-V, which needn't be its own lowest. Rates are Eyring's, with no tunnelling or recrossing. The continuum is that of pure water at 25 °C at every temperature, which is a rough stand-in for a hot or concentrated bath, and its own entropy is counted in the energy. Bringing molecules together costs a gas's entropy here, so a barrier from the separate reactants probably grows too fast with temperature, by roughly 15 kJ/mol in 100 K, and these rates give no reliable activation energy."}, "known_errors": "These calculations missed their check against measurements, in every method. On 31 measured rates of molecules in water, ωB97M-V's barriers are 13 kJ/mol (17%) off on average, which is over a hundredfold in rate. It orders 49 of 53 clearly different pairs of molecules' rates rightly, but its differences are about as far off as the measured ones are large. Against 19 etch rates of Si, Ge and their compounds, each taken as one site's barrier, it's 27 kJ/mol (30%) off, and orders only 16 of 21 clear pairs rightly, so it doesn't predict selectivities. Its 22 activation energies are 30 kJ/mol (51%) too low on average. No molecule tested an oxidation, fluoride's attack on Si, or any bond of Si or Ge but Si–O, and nothing tested HfO₂, ZrO₂, a low-k film or any III–V compound but AlN. For metals, ωB97M-V's barriers are 15 kJ/mol (29%) too low on average for eight exchanges on dissolved Al and Ga. Against nine etch rates of metals' oxides they are 44 (54%) too low, and order only 8 of 14 clear pairs rightly. In our own tests, three new searches in place of the one, with an earlier and less thorough way of following them up, moved 102 barriers by 4 kJ/mol (6%) on average, 13 of them by over 10, and by at most 26. Converging and vibrating the structures again in a triple-zeta basis on every atom moved 21 smaller cases' barriers by 1.2 kJ/mol (1.4%) on average, and by at most 4. The forces leave out the grid's response. Adding it, on a finer grid, moved 34 structures' free energies by 0.3 kJ/mol on average (0.4% of a typical barrier), and by at most 3.", "separate_reactants": {"about": "The zero of every level is the cluster alone at 1 mol/L, and the etchant together with its waters at 1 mol/L, each in the continuum. Its metal has taken up no more water there, so the other levels include any that it then binds.", "cluster": {"centre": "Al2", "centre's_charge": 1.57, "centre's_neighbours": [{"atoms": "Al2–F7", "group": "F, which leaves", "length_ang": 1.732, "bond_order": 0.48, "charge": -0.7, "hydrogen_bonds_accepted": 0}, {"atoms": "Al2–O1", "group": "OH₂", "length_ang": 1.967, "bond_order": 0.33, "charge": -0.69, "hydrogen_bonds_accepted": 0, "angle_from_the_leaving_atom": 90}, {"atoms": "Al2–O3", "group": "OH₂", "length_ang": 1.968, "bond_order": 0.33, "charge": -0.69, "hydrogen_bonds_accepted": 0, "angle_from_the_leaving_atom": 90}, {"atoms": "Al2–O4", "group": "OH₂", "length_ang": 1.965, "bond_order": 0.33, "charge": -0.69, "hydrogen_bonds_accepted": 0, "angle_from_the_leaving_atom": 90}, {"atoms": "Al2–O5", "group": "OH₂", "length_ang": 1.964, "bond_order": 0.33, "charge": -0.69, "hydrogen_bonds_accepted": 0, "angle_from_the_leaving_atom": 90}, {"atoms": "Al2–F6", "group": "F", "length_ang": 1.732, "bond_order": 0.48, "charge": -0.7, "hydrogen_bonds_accepted": 0, "angle_from_the_leaving_atom": 179}], "highest_filled_eV": -12.397, "lowest_empty_eV": 0.394}, "etchant_with_its_waters": {"molecules": "F⁻ + 3 H₂O", "highest_filled_eV": -11.043, "imaginary_modes_counted_as_real_per_cm": ["44i"]}}, "mechanism": "binding first: the metal takes a new group, beside its waters or in place of one, and the bond breaks afterwards", "lowest_path_found": [{"point": "the reactants' complex", "molecules": "AlH₈O₄F₂⁺ + F⁻ + 3 H₂O", "free_energy_at_25_C_kJ_per_mol": {"ωB97M-V": -12.8, "PBE0-D3(BJ)": -21.0, "r²SCAN-D4": -27.7, "LC-ωPBE-D3(BJ)": -8.9, "CCSD(T)": -6.9, "ωB97M-V in C-PCM": -32.2}, "energy_without_thermal_terms_by_ωB97M-V_kJ_per_mol": -96.5, "centre": "Al2", "centre's_charge": 1.53, "centre's_neighbours": [{"atoms": "Al2–F7", "group": "F, which leaves", "length_ang": 1.749, "bond_order": 0.48, "charge": -0.7, "hydrogen_bonds_accepted": 0}, {"atoms": "Al2–O1", "group": "OH₂", "length_ang": 1.924, "bond_order": 0.37, "charge": -0.74, "hydrogen_bonds_accepted": 0, "angle_from_the_leaving_atom": 92}, {"atoms": "Al2–O3", "group": "OH₂", "length_ang": 1.956, "bond_order": 0.35, "charge": -0.72, "hydrogen_bonds_accepted": 0, "angle_from_the_leaving_atom": 91}, {"atoms": "Al2–O4", "group": "OH₂", "length_ang": 1.949, "bond_order": 0.35, "charge": -0.72, "hydrogen_bonds_accepted": 0, "angle_from_the_leaving_atom": 91}, {"atoms": "Al2–O5", "group": "OH₂", "length_ang": 1.995, "bond_order": 0.32, "charge": -0.69, "hydrogen_bonds_accepted": 0, "angle_from_the_leaving_atom": 87}, {"atoms": "Al2–F6", "group": "F", "length_ang": 1.758, "bond_order": 0.45, "charge": -0.66, "hydrogen_bonds_accepted": 1, "angle_from_the_leaving_atom": 175}]}, {"point": "saddle 1", "what": "Between the two ends of its descents, Al2–F8 forms.", "unstable_mode_per_cm": "116i", "that_mode_mostly_changes": ["Al2–F8"], "free_energy_at_25_C_kJ_per_mol": {"ωB97M-V": 27.1, "PBE0-D3(BJ)": 15.0, "r²SCAN-D4": 11.4, "LC-ωPBE-D3(BJ)": 30.3, "CCSD(T)": 30.9, "ωB97M-V in C-PCM": 9.6}, "energy_without_thermal_terms_by_ωB97M-V_kJ_per_mol": -56.7, "centre": "Al2", "centre's_charge": 1.56, "centre's_neighbours": [{"atoms": "Al2–F7", "group": "F, which leaves", "length_ang": 1.721, "bond_order": 0.52, "charge": -0.68, "hydrogen_bonds_accepted": 0}, {"atoms": "Al2–O3", "group": "OH₂", "length_ang": 1.907, "bond_order": 0.39, "charge": -0.74, "hydrogen_bonds_accepted": 0, "angle_from_the_leaving_atom": 97}, {"atoms": "Al2–O4", "group": "OH₂", "length_ang": 1.917, "bond_order": 0.37, "charge": -0.72, "hydrogen_bonds_accepted": 0, "angle_from_the_leaving_atom": 99}, {"atoms": "Al2–O5", "group": "OH₂", "length_ang": 1.919, "bond_order": 0.38, "charge": -0.73, "hydrogen_bonds_accepted": 0, "angle_from_the_leaving_atom": 98}, {"atoms": "Al2–F6", "group": "F", "length_ang": 1.727, "bond_order": 0.51, "charge": -0.68, "hydrogen_bonds_accepted": 0, "angle_from_the_leaving_atom": 106}, {"atoms": "Al2–F8", "group": "F", "length_ang": 2.786, "bond_order": 0.11, "charge": -0.65, "hydrogen_bonds_accepted": 3, "angle_from_the_leaving_atom": 177}]}, {"point": "intermediate 1", "what": "an intermediate with the bond whole, and a new group other than water on the metal", "molecules": "AlH₆O₃F₃ + 4 H₂O", "free_energy_at_25_C_kJ_per_mol": {"ωB97M-V": -38.2, "PBE0-D3(BJ)": -42.9, "r²SCAN-D4": -46.4, "LC-ωPBE-D3(BJ)": -30.0, "CCSD(T)": -37.7, "ωB97M-V in C-PCM": -61.0}, "energy_without_thermal_terms_by_ωB97M-V_kJ_per_mol": -118.9, "centre": "Al2", "centre's_charge": 1.52, "centre's_neighbours": [{"atoms": "Al2–F7", "group": "F, which leaves", "length_ang": 1.768, "bond_order": 0.48, "charge": -0.7, "hydrogen_bonds_accepted": 0}, {"atoms": "Al2–O1", "group": "OH₂", "length_ang": 2.016, "bond_order": 0.31, "charge": -0.72, "hydrogen_bonds_accepted": 0, "angle_from_the_leaving_atom": 179}, {"atoms": "Al2–O4", "group": "OH₂", "length_ang": 1.976, "bond_order": 0.33, "charge": -0.72, "hydrogen_bonds_accepted": 0, "angle_from_the_leaving_atom": 92}, {"atoms": "Al2–O5", "group": "OH₂", "length_ang": 1.972, "bond_order": 0.34, "charge": -0.72, "hydrogen_bonds_accepted": 0, "angle_from_the_leaving_atom": 92}, {"atoms": "Al2–F6", "group": "F", "length_ang": 1.783, "bond_order": 0.43, "charge": -0.66, "hydrogen_bonds_accepted": 1, "angle_from_the_leaving_atom": 94}, {"atoms": "Al2–F8", "group": "F", "length_ang": 1.769, "bond_order": 0.46, "charge": -0.71, "hydrogen_bonds_accepted": 0, "angle_from_the_leaving_atom": 95}]}, {"point": "saddle 2", "what": "Between the two ends of its descents, Al2–F7 breaks.", "unstable_mode_per_cm": "106i", "that_mode_mostly_changes": ["Al2–F7"], "free_energy_at_25_C_kJ_per_mol": {"ωB97M-V": 27.3, "PBE0-D3(BJ)": 15.5, "r²SCAN-D4": 11.7, "LC-ωPBE-D3(BJ)": 30.9, "CCSD(T)": 30.5, "ωB97M-V in C-PCM": 9.9}, "energy_without_thermal_terms_by_ωB97M-V_kJ_per_mol": -56.0, "centre": "Al2", "centre's_charge": 1.56, "centre's_neighbours": [{"atoms": "Al2–F7", "group": "F, which leaves", "length_ang": 2.791, "bond_order": 0.11, "charge": -0.65, "hydrogen_bonds_accepted": 3}, {"atoms": "Al2–O1", "group": "OH₂", "length_ang": 1.916, "bond_order": 0.38, "charge": -0.73, "hydrogen_bonds_accepted": 0, "angle_from_the_leaving_atom": 83}, {"atoms": "Al2–O3", "group": "OH₂", "length_ang": 1.908, "bond_order": 0.38, "charge": -0.74, "hydrogen_bonds_accepted": 0, "angle_from_the_leaving_atom": 80}, {"atoms": "Al2–O4", "group": "OH₂", "length_ang": 1.919, "bond_order": 0.37, "charge": -0.72, "hydrogen_bonds_accepted": 0, "angle_from_the_leaving_atom": 80}, {"atoms": "Al2–F6", "group": "F", "length_ang": 1.727, "bond_order": 0.51, "charge": -0.68, "hydrogen_bonds_accepted": 0, "angle_from_the_leaving_atom": 77}, {"atoms": "Al2–F8", "group": "F", "length_ang": 1.721, "bond_order": 0.52, "charge": -0.68, "hydrogen_bonds_accepted": 0, "angle_from_the_leaving_atom": 177}]}, {"point": "the products' complex", "molecules": "AlH₈O₄F₂⁺ + F⁻ + 3 H₂O", "free_energy_at_25_C_kJ_per_mol": {"ωB97M-V": -14.3, "PBE0-D3(BJ)": -23.6, "r²SCAN-D4": -28.1, "LC-ωPBE-D3(BJ)": -11.5, "CCSD(T)": -8.6, "ωB97M-V in C-PCM": -34.3}, "energy_without_thermal_terms_by_ωB97M-V_kJ_per_mol": -99.1, "centre": "Al2", "centre's_charge": 1.52, "centre's_neighbours": [{"atoms": "Al2–F7", "group": "F, which leaves", "length_ang": 3.94, "bond_order": 0, "charge": -0.68, "hydrogen_bonds_accepted": 3}, {"atoms": "Al2–O1", "group": "OH₂", "length_ang": 1.938, "bond_order": 0.35, "charge": -0.74, "hydrogen_bonds_accepted": 0}, {"atoms": "Al2–O3", "group": "OH₂", "length_ang": 1.963, "bond_order": 0.34, "charge": -0.72, "hydrogen_bonds_accepted": 0}, {"atoms": "Al2–O4", "group": "OH₂", "length_ang": 1.966, "bond_order": 0.34, "charge": -0.72, "hydrogen_bonds_accepted": 0}, {"atoms": "Al2–O5", "group": "OH₂", "length_ang": 1.954, "bond_order": 0.34, "charge": -0.72, "hydrogen_bonds_accepted": 0}, {"atoms": "Al2–F6", "group": "F", "length_ang": 1.76, "bond_order": 0.48, "charge": -0.7, "hydrogen_bonds_accepted": 0}, {"atoms": "Al2–F8", "group": "F", "length_ang": 1.76, "bond_order": 0.48, "charge": -0.7, "hydrogen_bonds_accepted": 0}]}], "barrier": {"at_25_C_kJ_per_mol": {"ωB97M-V": 65.5, "PBE0-D3(BJ)": 58.4, "r²SCAN-D4": 58.1, "LC-ωPBE-D3(BJ)": 60.9, "CCSD(T)": 68.2, "ωB97M-V in C-PCM": 70.9}, "range_over_the_methods_kJ_per_mol": 12.8, "that_range_as_percent_of_ωB97M-V's_barrier": 20, "by_ωB97M-V_it_runs": "from intermediate 1 to saddle 2", "its_parts_by_ωB97M-V_kJ_per_mol": {"energy_in_a_vacuum": 54.1, "the_continuum": 8.8, "zero_point_energy": 0.5, "thermal_enthalpy": -3.3, "minus_T_times_entropy": 5.5}, "the_same_rise_by_the_structures'_B3LYP-D4_kJ_per_mol": 58.2}, "rates": [{"celsius": 25, "barrier_by_ωB97M-V_kJ_per_mol": 65.5, "log10_of_the_rate_per_second_with_1_mol_per_L_of_etchant": {"ωB97M-V": 1.3, "PBE0-D3(BJ)": 2.6, "r²SCAN-D4": 2.6, "LC-ωPBE-D3(BJ)": 2.1, "CCSD(T)": 0.8, "ωB97M-V in C-PCM": 0.4}}, {"celsius": 80, "barrier_by_ωB97M-V_kJ_per_mol": 66.8, "log10_of_the_rate_per_second_with_1_mol_per_L_of_etchant": {"ωB97M-V": 3.0, "PBE0-D3(BJ)": 4.0, "r²SCAN-D4": 4.1, "LC-ωPBE-D3(BJ)": 3.7, "CCSD(T)": 2.6, "ωB97M-V in C-PCM": 2.2}}], "starts_in_the_search": 10455, "series": ["[OH2]->[Al+:1](<-[OH2])(<-[OH2])(<-[OH2])([F])[F:2] with each etchant"], "structures_ang": {"the separate cluster": ["O -1.404 0.557 1.131", "Al 0.103 -0.051 0.023", "O -0.809 0.549 -1.615", "O 1.627 -0.667 -1.054", "O 1.039 -0.669 1.635", "F 0.853 1.502 0.184", "F -0.631 -1.612 -0.135", "H -1.583 1.510 1.190", "H -2.264 0.114 1.035", "H -0.953 1.501 -1.746", "H -1.630 0.101 -1.880", "H 1.497 -1.423 -1.650", "H 2.150 -0.010 -1.542", "H 0.650 -1.395 2.151", "H 1.355 -0.006 2.272"], "the reactants' complex": ["O -0.155 1.378 -0.395", "Al 0.644 -0.261 -1.009", "O -1.045 -0.771 -1.854", "O 2.330 0.150 -0.122", "O 1.468 -1.950 -1.679", "F 0.160 -1.160 0.423", "F 1.193 0.496 -2.487", "F -0.372 1.954 1.991", "O -3.138 -0.262 -0.346", "O -1.806 -0.279 2.039", "O 2.040 1.065 2.311", "H -0.245 1.643 0.600", "H 0.085 2.173 -0.894", "H -1.880 -0.598 -1.311", "H -1.197 -0.387 -2.732", "H 2.915 0.760 -0.597", "H 2.260 0.489 0.831", "H 1.116 -2.786 -1.331", "H 1.541 -2.059 -2.641", "H -3.804 -0.966 -0.330", "H -2.755 -0.240 0.571", "H -1.391 0.613 2.144", "H -1.098 -0.765 1.564", "H 1.102 1.412 2.286", "H 2.036 0.351 2.967"], "saddle 1": ["O -2.727 1.774 -0.893", "Al 0.412 1.012 0.859", "O -0.060 1.288 -0.968", "O 2.216 0.832 0.235", "O -1.436 0.677 1.258", "F 0.858 0.127 2.274", "F 0.450 2.671 1.315", "F 0.355 -1.631 -0.020", "O 2.898 -1.670 0.308", "O 0.443 -0.800 -2.439", "O -1.788 -1.911 1.353", "H -3.087 2.675 -0.886", "H -3.336 1.252 -1.440", "H -1.006 1.530 -1.127", "H 1.351 -0.863 -2.772", "H 2.445 1.199 -0.634", "H 2.622 -0.097 0.288", "H -2.089 1.039 0.614", "H -1.673 -0.294 1.399", "H 3.160 -1.984 1.187", "H 1.913 -1.831 0.241", "H 0.171 0.564 -1.635", "H 0.443 -1.278 -1.560", "H -1.601 -2.326 2.208", "H -0.933 -1.955 0.835"], "intermediate 1": ["O 0.931 0.373 -0.919", "Al -1.018 0.329 -1.432", "O 0.114 -1.570 1.921", "O -0.744 -1.559 -1.943", "O -1.181 2.201 -0.833", "F -1.327 -0.195 0.244", "F -2.720 0.267 -1.905", "F -0.445 0.861 -3.018", "O 1.613 0.678 1.677", "O -0.047 2.855 1.459", "O 0.711 -3.063 -0.313", "H 1.236 0.529 0.014", "H 1.482 0.921 -1.497", "H -0.370 -1.896 2.694", "H -0.542 -1.073 1.367", "H -0.397 -1.675 -2.842", "H -0.188 -2.145 -1.345", "H -0.761 2.462 0.044", "H -0.896 2.859 -1.486", "H 1.206 -0.168 1.986", "H 2.541 0.663 1.955", "H -0.681 2.883 2.192", "H 0.560 2.106 1.665", "H 0.386 -3.974 -0.260", "H 0.536 -2.670 0.576"], "saddle 2": ["O 2.008 0.242 -0.164", "Al 0.447 1.347 -0.279", "O -0.114 0.692 1.423", "O -1.361 1.950 -0.500", "O -2.486 0.436 -2.282", "F 0.615 1.377 -1.998", "F -0.772 -1.039 -1.062", "F 1.153 2.810 0.290", "O 1.578 -1.924 -1.563", "O -2.014 -1.073 1.170", "O 2.176 -0.299 2.505", "H 2.271 -0.034 0.746", "H 1.988 -0.592 -0.732", "H -1.598 -1.226 0.272", "H 0.607 0.330 1.993", "H -1.911 1.468 -1.203", "H -1.918 2.042 0.290", "H -3.388 0.147 -2.076", "H -1.883 -0.270 -1.910", "H 1.780 -1.852 -2.508", "H 0.611 -1.682 -1.471", "H -0.876 0.027 1.452", "H -1.869 -1.889 1.673", "H 2.734 0.224 3.104", "H 2.222 -1.211 2.833"], "the products' complex": ["O -1.169 -0.573 0.304", "Al -0.776 1.293 0.652", "O 0.047 0.845 2.377", "O -1.517 1.635 -1.137", "O 0.987 0.942 -0.114", "F -0.314 2.987 0.774", "F 0.506 -2.421 0.347", "F -2.348 1.442 1.430", "O 1.326 -1.142 -1.705", "O -0.758 0.009 -3.067", "O 1.665 -1.218 2.331", "H -0.498 -1.343 0.345", "H 2.206 -1.381 -2.030", "H 0.670 0.050 2.411", "H -0.594 0.729 3.096", "H -1.253 1.015 -1.886", "H -1.365 2.539 -1.455", "H 1.176 0.207 -0.768", "H 1.449 1.736 -0.423", "H -1.987 -0.875 0.728", "H 1.096 -1.781 -0.968", "H -1.435 -0.648 -3.290", "H -0.014 -0.505 -2.672", "H 1.270 -1.767 1.597", "H 1.630 -1.775 3.124"]}, "run_times": ["search by a learned potential (OrbMol-v2) plus a model of solvation (25 atoms): 1,014 s on 32 vCPUs (AMD EPYC).", "convergence of saddles, with the descents to their ends, by B3LYP-D4 in C-PCM water, in PySCF, 4 runs (25 atoms): 451 to 1,062 s each on 8 vCPUs (AMD EPYC).", "relaxation of the lowest candidates by B3LYP-D4 in C-PCM water, in PySCF, 3 runs (25 atoms): 301 to 513 s each on 8 vCPUs (AMD EPYC).", "search by a learned potential (OrbMol-v2) plus a model of solvation, 5 runs (10 to 25 atoms): 97 to 1,592 s each on 16 vCPUs (AMD EPYC, Intel Xeon).", "vibrations by B3LYP-D4 in C-PCM water, in PySCF, 6 runs (15 to 25 atoms): 134 to 879 s each on 16 vCPUs (AMD EPYC).", "def2-TZVPD single points in PySCF, in four functionals in SMD water, and in ωB97M-V also in C-PCM and a vacuum, 8 runs (2 to 25 atoms): 11 to 1,332 s each on 4 vCPUs (AMD EPYC, Intel Xeon).", "relaxation of the lowest candidates by B3LYP-D4 in C-PCM water, in PySCF, 3 runs (2 to 15 atoms): 12 to 206 s each on 4 vCPUs (AMD EPYC, Intel Xeon).", "vibrations by B3LYP-D4 in C-PCM water, in PySCF, 2 runs (2 to 10 atoms): 7 to 75 s each on 4 vCPUs (AMD EPYC, Intel Xeon).", "search by a learned potential (OrbMol-v2) plus a model of solvation (2 atoms): 11 s on 4 vCPUs (AMD EPYC)."]}